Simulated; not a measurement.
{"material": "R-3c Al₂O₃(01-12) on R-3c ScBO₃(10-11)", "family": "junctions of semiconductors and insulators", "design": {"substrate": "ScBO3", "film": "Al2O3", "fit": 1}, "method": "One abrupt interface between two stoichiometric slabs in vacuum, at 0 K, with the film strained to the substrate. Indices are on the axes of each space group's standard setting. Each crystal was relaxed beforehand in r²SCAN+rVV10 in VASP. The learned potential PET-MAD ranked its faces and endings, and with D3 chose the arrangement, and but for magnetic metals and some other magnets set the film's thinning and inner displacements and each slab's far face, which DFT holds as they are. r²SCAN+rVV10 in our DFT code (PAW, 480 eV, dipole correction) relaxed up to 6 Å on each side of the interface, and the same atoms of each slab alone, for up to three pairs of endings. The values are those of the pair with the highest work of separation less the cost of its two cuts, which is the potential's less what the bare slabs gain in DFT. Band edges are those of the unstrained bulk crystals in HSE06, plus any spin–orbit shift from r²SCAN in VASP, lined up by the atoms' potentials in each slab's middle, and followed to the interface along any field there.", "check_against_measurements": {"summary": "The valence offsets were compared with published measurements on 103 pairs, whatever face was measured, and the conduction offsets on 40, many of them derived from measured gaps. They were 0.91 and 0.93 eV off (root mean square). Half of the valence offsets were within 0.38 eV, but 19 missed by over 1 eV, and the worst by 3.9 eV. Sorted afterwards, those with a face that is said to be made neutral by a partly filled plane, or with a warning of a field, did no better than predicting no change, and those with a gap of over 6 eV were about 1.2 eV off. The work and the dipole are unchecked. About a fifth of the library was added after this comparison: most of its magnets, ordered alloys and semimetals, every crystal of over 24 atoms, and those with Pr, Nd or a noble gas.", "properties": {"valence offset": {"bar": "missed, with a mean error in a change of 0.92 eV, against a bar of 0.35 and 1.76 for predicting no change", "least_change_taken_as_resolved": "0.95 eV"}, "conduction offset": {"bar": "missed, with a mean error in a change of 0.70 eV, against a bar of 0.35 and 1.42 for predicting no change", "least_change_taken_as_resolved": "0.95 eV"}}}, "known_limit": "Our DFT code often warns that a k-mesh, which is shifted off Γ, lacks the crystal's symmetry. For 107 bulk crystals with that warning, the HSE06 gaps were within 0.1 eV of VASP's. Its effect on the slabs is untested.", "warnings": ["Nothing tests how far the two crystals would react in time, or whether this interface could be grown. Other faces, endings or oxygen contents can give very different values."], "caution": "Some of these results are doubtful; see the notes after them.", "substrate": {"formula": "ScBO3", "space_group": "R-3c", "lattice_lengths_A": [4.764, 4.764, 15.254], "face": "(10-11)", "cells_in_the_ending": 2, "outer_planes_before_relaxing": "ScO₂, B₂O₂ at 1.2 Å, Sc₂O₂ at 2.1 Å, O₂ at 2.3 Å", "on_the_relaxed_bare_face": "each element's outermost atom lies at a depth of 0.0 Å for O, 0.4 Å for Sc and 1.0 Å for B", "hse06_gap_eV": 6.32, "r2scan_rvv10_gap_without_spin_orbit_coupling_eV": 4.82, "spin_orbit_coupling_included": false, "bare_ionisation_energy_eV": 7.81, "bare_electron_affinity_eV": 1.5}, "film": {"formula": "Al2O3", "space_group": "R-3c", "lattice_lengths_A": [4.749, 4.749, 12.952], "face": "(01-12)", "cells_in_the_ending": 1, "outer_planes_before_relaxing": "O₂, Al₂ at 0.4 Å, O₂ at 1.1 Å, Al₂ at 1.8 Å", "on_the_relaxed_bare_face": "each element's outermost atom lies at a depth of 0.0 Å for O and 0.4 Å for Al", "note": "The lattice lengths are the unstrained crystal's, and the bare levels the strained film's.", "hse06_gap_eV": 8.2, "r2scan_rvv10_gap_without_spin_orbit_coupling_eV": 7.18, "spin_orbit_coupling_included": false, "bare_ionisation_energy_eV": 8.29, "bare_electron_affinity_eV": 0.1}, "fit": "2 cells of Al₂O₃(01-12) on 2 of ScBO₃(10-11), with [2-1-10] along [1-210], in 50.2 Å² and 200 atoms; the film is strained by +3.0% and +0.3% in the plane and −1.0% along its normal", "values": {"valence_offset_eV": -0.36, "conduction_offset_eV": 1.52, "work_of_separation_J_per_m2": 1.58, "shortest_distance_across_A": 1.86, "interface_dipole_eV": 0.12, "alignment": "straddling (type I), with the lower conduction edge in ScBO₃ and the higher valence edge in ScBO₃"}, "standard_errors": {}, "definitions": {"valence_offset_eV": "The film's valence edge less the substrate's.", "conduction_offset_eV": "The film's conduction edge less the substrate's.", "work_of_separation_J_per_m2": "The energy to part the interface into two relaxed slabs, with the film still strained.", "shortest_distance_across_A": "The shortest distance between an atom of the substrate and one of the film.", "interface_dipole_eV": "How far joining raises the film's levels against the substrate's, from where a common vacuum level puts them."}, "search": ["the learned potential PET-MAD, with D3's dispersion, relaxed 32 placings, and has a work of separation of 1.61 J/m² for this one", "ScBO₃(10-11) is made neutral by a partly filled outer plane, and ends, before relaxing and in 2 cells of its face, in ScO₂, B₂O₂ at 1.2 Å, Sc₂O₂ at 2.1 Å, O₂ at 2.3 Å", "Al₂O₃ ends, before relaxing and in one cell of its face, in O₂, Al₂ at 0.4 Å, O₂ at 1.1 Å, Al₂ at 1.8 Å"], "other_endings": [], "bonding": "shortest distance across 1.86 Å (Al–O, the film's atom first); contacts within 1.17 times their covalent radii and 0.7 Å of both atoms' shortest: Al–O 4.0 per nm² at 1.86–1.90 Å, O–Sc 4.0 per nm² at 2.08–2.16 Å", "structure": {"cell_A": [[4.764, 0.0, 0.0], [0.0, 10.535, 0.0], [0.0, 0.0, 50.4]], "symbols": "O O Sc B O B O O O Sc Sc O O B O B O O O Sc Sc O O B O B O O O Sc Sc O O B O B O O O Sc Sc O O B O B O O O Sc Sc O O B O B O O O Sc Sc O O B O B O O O Sc Sc O O B O B O O O Sc Sc O O B O B O O O Sc Sc O O B O B O Sc O O O O Al Al O O Al Al O O O O Al Al O O Al Al O O O O Al Al O O Al Al O O O O Al Al O O Al Al O O O O Al Al O O Al Al O O O O Al Al O O Al Al O O O O Al Al O O Al Al O O O O Al Al O O Al Al O O O O Al Al O O Al Al O O O O Al Al O O Al Al O O", "substrate_atoms": 100, "positions_from_the_learned_potential_A": [[1.51, 3.31, 7.08], [4.23, 5.88, 6.66], [2.42, 5.13, 7.08], [2.31, 2.34, 7.72], [3.59, 2.13, 7.4], [0.05, 6.62, 7.65], [1.43, 6.83, 7.58], [3.24, 4.45, 8.76], [0.8, 9.5, 8.59], [0.04, 2.99, 8.67], [2.35, 8.35, 8.84], [1.7, 1.79, 8.84], [4.11, 7.06, 8.75], [2.42, 4.71, 9.82], [1.06, 4.73, 9.65], [0.07, 9.89, 9.65], [3.44, 9.94, 9.61], [4.07, 2.25, 10.52], [1.69, 7.49, 10.55], [4.76, 6.23, 10.68], [2.39, 0.95, 10.64], [3.05, 5.05, 10.98], [0.7, 10.23, 10.85], [4.76, 2.55, 11.68], [1.38, 2.56, 11.66], [2.39, 7.81, 11.71], [3.76, 7.82, 11.66], [0.69, 5.4, 12.53], [3.07, 0.14, 12.53], [2.38, 4.13, 12.68], [0.0, 9.4, 12.68], [4.07, 2.86, 12.84], [1.69, 8.12, 12.84], [0.0, 5.72, 13.68], [3.38, 5.72, 13.68], [2.38, 0.45, 13.68], [1.0, 0.45, 13.68], [1.69, 3.31, 14.52], [4.07, 8.58, 14.52], [2.38, 7.3, 14.67], [0.0, 2.04, 14.67], [0.69, 6.03, 14.83], [3.07, 0.76, 14.83], [2.38, 3.62, 15.67], [3.76, 3.62, 15.67], [0.0, 8.89, 15.67], [1.38, 8.89, 15.67], [3.07, 6.48, 16.51], [0.69, 1.21, 16.51], [0.0, 5.21, 16.67], [2.38, 10.47, 16.67], [1.69, 3.93, 16.82], [4.07, 9.2, 16.82], [2.38, 6.79, 17.66], [1.0, 6.79, 17.66], [0.0, 1.53, 17.66], [3.38, 1.53, 17.66], [4.07, 4.39, 18.5], [1.69, 9.65, 18.5], [0.0, 8.38, 18.66], [2.38, 3.11, 18.66], [3.07, 7.11, 18.81], [0.69, 1.84, 18.81], [0.0, 4.7, 19.65], [1.38, 4.7, 19.65], [2.38, 9.97, 19.65], [3.76, 9.97, 19.65], [0.69, 7.56, 20.49], [3.07, 2.29, 20.49], [2.38, 6.28, 20.65], [0.0, 1.02, 20.65], [4.07, 5.01, 20.81], [1.69, 10.28, 20.81], [4.76, 7.86, 21.64], [3.39, 7.85, 21.65], [2.39, 2.61, 21.63], [1.01, 2.59, 21.67], [1.75, 5.4, 22.43], [4.04, 0.2, 22.47], [2.37, 9.48, 22.66], [0.03, 4.19, 22.63], [0.71, 8.15, 22.79], [3.08, 2.94, 22.78], [2.41, 5.73, 23.59], [3.78, 5.7, 23.72], [4.66, 0.51, 23.68], [1.28, 0.45, 23.72], [3.18, 8.66, 24.39], [0.64, 3.41, 24.57], [0.06, 7.44, 24.64], [2.35, 2.05, 24.48], [1.67, 6.06, 24.68], [3.94, 0.92, 24.74], [2.51, 8.29, 25.53], [1.22, 8.56, 25.73], [4.58, 3.84, 25.57], [3.25, 3.52, 25.66], [2.49, 5.4, 26.44], [3.33, 7.43, 26.36], [0.21, 4.79, 26.51], [1.39, 6.91, 43.74], [2.21, 9.55, 43.74], [2.85, 5.97, 43.34], [0.75, 8.61, 43.34], [4.43, 10.14, 42.85], [3.93, 7.51, 42.85], [0.58, 6.35, 42.09], [3.01, 8.98, 42.09], [2.24, 0.34, 41.63], [1.35, 8.24, 41.63], [3.73, 9.08, 40.37], [4.63, 6.45, 40.37], [0.61, 8.3, 39.97], [2.98, 0.4, 39.97], [2.07, 7.15, 39.29], [1.53, 9.78, 39.29], [2.99, 8.63, 38.6], [0.61, 6.0, 38.6], [4.64, 7.85, 38.24], [3.72, 10.48, 38.24], [1.34, 6.08, 36.9], [2.26, 8.72, 36.9], [2.99, 0.04, 36.54], [0.61, 7.94, 36.54], [4.45, 9.42, 35.85], [3.91, 6.79, 35.85], [0.61, 0.37, 35.16], [2.99, 8.27, 35.16], [2.26, 10.12, 34.8], [1.34, 7.49, 34.8], [3.72, 8.36, 33.46], [4.64, 0.45, 33.46], [0.61, 7.57, 33.1], [2.99, 10.21, 33.1], [2.07, 6.42, 32.43], [1.53, 9.06, 32.42], [3.0, 7.9, 31.71], [0.62, 10.53, 31.73], [4.65, 7.12, 31.34], [3.74, 9.76, 31.34], [1.36, 0.1, 30.08], [2.29, 7.96, 30.04], [3.03, 9.85, 29.63], [0.65, 7.2, 29.6], [4.51, 8.69, 28.85], [3.92, 6.03, 28.86], [0.77, 10.23, 28.33], [2.96, 7.69, 28.2], [2.27, 9.37, 28.02], [1.47, 6.58, 27.95], [1.39, 1.65, 43.74], [2.21, 4.28, 43.74], [2.85, 0.71, 43.34], [0.75, 3.34, 43.34], [4.43, 4.88, 42.85], [3.93, 2.24, 42.85], [0.58, 1.08, 42.09], [3.01, 3.71, 42.09], [2.24, 5.6, 41.63], [1.35, 2.97, 41.63], [3.73, 3.81, 40.37], [4.63, 1.18, 40.37], [0.61, 3.03, 39.97], [2.98, 5.67, 39.97], [2.07, 1.88, 39.29], [1.53, 4.51, 39.29], [2.99, 3.37, 38.6], [0.61, 0.73, 38.6], [4.64, 2.58, 38.24], [3.72, 5.21, 38.24], [1.34, 0.82, 36.9], [2.26, 3.45, 36.9], [2.99, 5.3, 36.54], [0.61, 2.67, 36.54], [4.45, 4.15, 35.85], [3.91, 1.52, 35.85], [0.61, 5.64, 35.16], [2.99, 3.0, 35.16], [2.26, 4.85, 34.8], [1.34, 2.22, 34.8], [3.72, 3.09, 33.46], [4.64, 5.72, 33.46], [0.61, 2.31, 33.1], [2.99, 4.94, 33.1], [2.07, 1.16, 32.44], [1.52, 3.79, 32.44], [2.99, 2.63, 31.74], [0.6, 5.28, 31.74], [4.63, 1.86, 31.35], [3.71, 4.5, 31.36], [1.3, 5.33, 30.08], [2.23, 2.71, 30.09], [2.95, 4.62, 29.69], [0.6, 1.92, 29.64], [4.41, 3.37, 28.92], [3.96, 0.79, 28.87], [0.57, 4.89, 28.33], [2.9, 2.31, 28.4], [2.21, 4.07, 28.04], [1.42, 1.43, 27.93]], "relaxed_positions_A": [[1.51, 3.31, 7.08], [4.23, 5.88, 6.66], [2.42, 5.13, 7.08], [2.31, 2.34, 7.72], [3.59, 2.13, 7.4], [0.05, 6.62, 7.65], [1.43, 6.83, 7.58], [3.24, 4.45, 8.76], [0.8, 9.5, 8.59], [0.04, 2.99, 8.67], [2.35, 8.35, 8.84], [1.7, 1.79, 8.84], [4.11, 7.06, 8.75], [2.42, 4.71, 9.82], [1.06, 4.73, 9.65], [0.07, 9.89, 9.65], [3.44, 9.94, 9.61], [4.07, 2.25, 10.52], [1.69, 7.49, 10.55], [4.76, 6.23, 10.68], [2.39, 0.95, 10.64], [3.05, 5.05, 10.98], [0.7, 10.23, 10.85], [4.76, 2.55, 11.68], [1.38, 2.56, 11.66], [2.39, 7.81, 11.71], [3.76, 7.82, 11.66], [0.69, 5.4, 12.53], [3.07, 0.14, 12.53], [2.38, 4.13, 12.68], [0.0, 9.4, 12.68], [4.07, 2.86, 12.84], [1.69, 8.12, 12.84], [0.0, 5.72, 13.68], [3.38, 5.72, 13.68], [2.38, 0.45, 13.68], [1.0, 0.45, 13.68], [1.69, 3.31, 14.52], [4.07, 8.58, 14.52], [2.38, 7.3, 14.67], [0.0, 2.04, 14.67], [0.69, 6.03, 14.83], [3.07, 0.76, 14.83], [2.38, 3.62, 15.67], [3.76, 3.62, 15.67], [0.0, 8.89, 15.67], [1.38, 8.89, 15.67], [3.07, 6.48, 16.51], [0.69, 1.21, 16.51], [0.0, 5.21, 16.67], [2.38, 10.47, 16.67], [1.69, 3.93, 16.82], [4.07, 9.2, 16.82], [2.38, 6.79, 17.66], [1.0, 6.79, 17.66], [0.0, 1.53, 17.66], [3.38, 1.53, 17.66], [4.07, 4.39, 18.5], [1.69, 9.65, 18.5], [0.0, 8.38, 18.66], [2.38, 3.11, 18.66], [3.07, 7.11, 18.81], [0.69, 1.84, 18.81], [0.0, 4.7, 19.65], [1.38, 4.7, 19.65], [2.38, 9.97, 19.65], [3.76, 9.97, 19.65], [0.69, 7.56, 20.49], [3.07, 2.29, 20.49], [2.38, 6.28, 20.65], [0.0, 1.02, 20.65], [4.07, 5.01, 20.81], [1.69, 10.28, 20.81], [4.76, 7.86, 21.65], [3.39, 7.85, 21.65], [2.39, 2.61, 21.63], [1.01, 2.59, 21.67], [1.75, 5.41, 22.44], [4.04, 0.2, 22.46], [2.36, 9.48, 22.66], [0.03, 4.19, 22.64], [0.71, 8.15, 22.79], [3.07, 2.93, 22.79], [2.41, 5.74, 23.59], [3.78, 5.7, 23.72], [4.66, 0.52, 23.68], [1.29, 0.45, 23.71], [3.19, 8.67, 24.38], [0.64, 3.42, 24.57], [0.06, 7.43, 24.65], [2.34, 2.05, 24.5], [1.68, 6.07, 24.69], [3.94, 0.93, 24.74], [2.52, 8.31, 25.52], [1.23, 8.58, 25.71], [4.58, 3.86, 25.57], [3.25, 3.52, 25.66], [2.52, 5.41, 26.46], [3.34, 7.45, 26.36], [0.19, 4.82, 26.5], [1.39, 6.92, 43.73], [2.21, 9.55, 43.73], [2.85, 5.98, 43.33], [0.75, 8.61, 43.33], [4.43, 10.15, 42.84], [3.93, 7.52, 42.84], [0.59, 6.36, 42.08], [3.02, 8.99, 42.08], [2.24, 0.34, 41.62], [1.36, 8.25, 41.62], [3.74, 9.09, 40.36], [4.63, 6.46, 40.36], [0.62, 8.31, 39.97], [2.99, 0.41, 39.97], [2.07, 7.16, 39.28], [1.53, 9.79, 39.28], [2.99, 8.64, 38.59], [0.61, 6.01, 38.59], [4.64, 7.86, 38.23], [3.72, 10.49, 38.23], [1.34, 6.09, 36.89], [2.26, 8.73, 36.89], [2.99, 0.04, 36.53], [0.61, 7.94, 36.53], [4.45, 9.43, 35.84], [3.91, 6.79, 35.84], [0.61, 0.38, 35.15], [2.99, 8.28, 35.15], [2.26, 10.13, 34.79], [1.34, 7.49, 34.79], [3.72, 8.36, 33.46], [4.64, 0.46, 33.45], [0.61, 7.58, 33.09], [2.99, 10.21, 33.09], [2.08, 6.43, 32.42], [1.54, 9.06, 32.41], [3.0, 7.91, 31.7], [0.62, 10.54, 31.73], [4.65, 7.13, 31.32], [3.74, 9.77, 31.33], [1.37, 0.11, 30.07], [2.3, 7.97, 30.03], [3.03, 9.86, 29.63], [0.66, 7.2, 29.6], [4.52, 8.69, 28.85], [3.92, 6.04, 28.85], [0.77, 10.24, 28.32], [2.97, 7.7, 28.2], [2.28, 9.39, 28.01], [1.48, 6.59, 27.93], [1.39, 1.65, 43.73], [2.21, 4.29, 43.73], [2.85, 0.71, 43.33], [0.75, 3.35, 43.33], [4.43, 4.89, 42.84], [3.93, 2.25, 42.84], [0.59, 1.09, 42.08], [3.02, 3.72, 42.08], [2.24, 5.61, 41.62], [1.36, 2.98, 41.62], [3.74, 3.82, 40.36], [4.63, 1.19, 40.36], [0.62, 3.04, 39.97], [2.99, 5.67, 39.97], [2.07, 1.89, 39.28], [1.53, 4.52, 39.28], [2.99, 3.37, 38.59], [0.61, 0.74, 38.59], [4.64, 2.59, 38.23], [3.72, 5.22, 38.23], [1.34, 0.83, 36.89], [2.26, 3.46, 36.89], [2.99, 5.31, 36.53], [0.61, 2.68, 36.53], [4.45, 4.16, 35.84], [3.91, 1.53, 35.84], [0.61, 5.64, 35.15], [2.99, 3.01, 35.15], [2.26, 4.86, 34.79], [1.34, 2.23, 34.79], [3.72, 3.1, 33.46], [4.64, 5.73, 33.45], [0.61, 2.31, 33.09], [2.99, 4.95, 33.09], [2.07, 1.16, 32.43], [1.53, 3.8, 32.42], [2.99, 2.64, 31.74], [0.6, 5.29, 31.73], [4.63, 1.86, 31.34], [3.72, 4.5, 31.35], [1.3, 5.34, 30.06], [2.24, 2.72, 30.08], [2.95, 4.62, 29.68], [0.6, 1.93, 29.63], [4.41, 3.38, 28.91], [3.97, 0.8, 28.86], [0.57, 4.9, 28.32], [2.91, 2.32, 28.39], [2.21, 4.08, 28.03], [1.42, 1.44, 27.92]], "largest_force_eV_per_A": 0.026}, "notes_on_the_results": {"warnings": ["ScBO₃'s bare levels, and so the dipole, are those of its partly filled plane, and may be far from a real surface's. So may the line-up, where the crystals hardly bond.", "The joined cell has rearranged, moving an atom of O in ScBO₃ by 1.9 Å, and another search could end elsewhere.", "Alone, the slab of ScBO₃ has rearranged, moving an atom of O by 2.2 Å, much as in the joined cell. Its bare levels are that slab's, and the work is measured against it."]}, "run_times": ["structure search with the learned potential PET-MAD and D3 (200 atoms): 812 s on 16 vCPUs (AMD EPYC).", "r²SCAN+rVV10 potentials and edges of a bulk crystal in our DFT code, 2 runs (10 atoms): 5 to 8 s each on 16 vCPUs (AMD EPYC).", "HSE06 band edges of a bulk crystal in our DFT code, 2 runs (10 atoms): 11 to 20 s each on 16 vCPUs (Intel Xeon).", "r²SCAN+rVV10 relaxation of a slab in our DFT code, 3 runs (100 to 200 atoms): 70 to 433 s each on 16 vCPUs (Intel Xeon).", "r²SCAN+rVV10 single point of a slab in our DFT code, 3 runs (100 to 200 atoms): 61 to 135 s each on 16 vCPUs (Intel Xeon)."]}